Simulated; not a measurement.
{"series": "Reactions of MoO2Cl2 in the gas: addition at Mo–O", "what_changes": "the other molecule", "about": "These values are gathered from the members' own records, and the series may have further members that aren't given here. A pair of members is compared in the methods that have both. The methods disagree on it if two put it in opposite orders, each by more than any stated margin, and it's otherwise too close to tell if one is within that margin. Signs are counted likewise. A percentage is null where the mean size is within the margin. Agreement between methods doesn't show that they're right.", "quantities": [{"quantity": "the reaction's enthalpy at 298 K, in kJ/mol", "methods_and_checks": ["Single points in def2-TZVPD in PySCF, on ωB97X-D3(BJ) structures (or in a few cases ωB97X-V's) that the learned potential OrbMol-v2 proposed, with harmonic thermal terms. Each is one reaction of free molecules in the gas, which was listed by rule, and the pair may react faster in another way. Against measurements on small molecules, ωB97M-V missed three of our five marks. Its reaction enthalpies are off by 7 kJ/mol on average (8%) in 27 cases with no transition metal, which passed, and by 20 (24%) in 14 with one, which missed. Its 16 rates of abstraction are off threefold on average, which passed. Its 12 other rates are off twentyfold, and their changes between like cases by 106%, which missed. The worst are its only two of transition metals: Ti(NMe2)4 with NH3 is ten million times too slow, for no known reason, and Fe(CO)4 with H2, which changes spin, 20,000 times too fast. Its 20 activation energies are off by 7 kJ/mol (42%), which missed. In that order CCSD(T), which lacks that Ti case, is off by 6%, 16%, elevenfold, eightfold and 21%. Four more cases have no calculated rate. Nearly all the rates are of silanes and germanes, and none is of Mo, W, Ru, Rh or Ir, nor of an exchange between centres, a silylation, an addition to an oxo or a transfer of O."], "members": [{"member": "MoO2Cl2 + BCl3 → MoO(BCl2O)Cl3", "note": "Its own record has doubts.", "ωB97M-V": -39.5, "PW6B95-D3(BJ)": -50.4, "PBE0-D3(BJ)": -47.0, "r²SCAN-D4": -53.6}, {"member": "MoO2Cl2 + BH3 → MoH(O)(BH2O)Cl2", "note": "Its own record has doubts.", "ωB97M-V": -85.2, "PW6B95-D3(BJ)": -85.8, "PBE0-D3(BJ)": -87.1, "r²SCAN-D4": -79.7}, {"member": "MoO2Cl2 + CH3OH → MoO(CH3O)(OH)Cl2", "note": "Its own record has doubts.", "ωB97M-V": -25.7, "PW6B95-D3(BJ)": -27.6, "PBE0-D3(BJ)": -30.5, "r²SCAN-D4": -42.1}, {"member": "MoO2Cl2 + H2 → MoH(O)(OH)Cl2", "note": "Its own record has doubts.", "ωB97M-V": 53.6, "PW6B95-D3(BJ)": 61.8, "PBE0-D3(BJ)": 53.4, "r²SCAN-D4": 69.3}, {"member": "MoO2Cl2 + H2O → MoO(OH)2Cl2", "note": "Its own record has doubts.", "ωB97M-V": 3.0, "PW6B95-D3(BJ)": 3.7, "PBE0-D3(BJ)": 0.8, "r²SCAN-D4": -9.8}, {"member": "MoO2Cl2 + H2S → MoO(OH)(SH)Cl2", "note": "Its own record has doubts.", "ωB97M-V": 23.8, "PW6B95-D3(BJ)": 15.8, "PBE0-D3(BJ)": 10.5, "r²SCAN-D4": 11.4}, {"member": "MoO2Cl2 + HBr → MoO(OH)BrCl2", "note": "Its own record has doubts.", "ωB97M-V": 6.3, "PW6B95-D3(BJ)": -1.6, "PBE0-D3(BJ)": -4.9, "r²SCAN-D4": -5.8}, {"member": "MoO2Cl2 + HCOOH → MoO(HCOO)(OH)Cl2", "note": "Its own record has doubts.", "ωB97M-V": 0.4, "PW6B95-D3(BJ)": 1.4, "PBE0-D3(BJ)": 3.6, "r²SCAN-D4": -10.8}, {"member": "MoO2Cl2 + HCl → MoO(OH)Cl3", "note": "Its own record has doubts.", "ωB97M-V": 11.7, "PW6B95-D3(BJ)": 5.1, "PBE0-D3(BJ)": 1.6, "r²SCAN-D4": -2.9}, {"member": "MoO2Cl2 + HF → MoO(OH)Cl2F", "note": "Its own record has doubts.", "ωB97M-V": -11.8, "PW6B95-D3(BJ)": -9.9, "PBE0-D3(BJ)": -11.4, "r²SCAN-D4": -28.0}, {"member": "MoO2Cl2 + HI → MoO(OH)Cl2I", "note": "Its own record has doubts.", "ωB97M-V": 7.7, "PW6B95-D3(BJ)": -2.5, "PBE0-D3(BJ)": -5.6, "r²SCAN-D4": -1.7}, {"member": "MoO2Cl2 + N2H4 → MoO(NH2NH)(OH)Cl2", "note": "Its own record has doubts.", "ωB97M-V": -45.0, "PW6B95-D3(BJ)": -45.1, "PBE0-D3(BJ)": -48.3, "r²SCAN-D4": -48.1}, {"member": "MoO2Cl2 + NH3 → MoO(NH2)(OH)Cl2", "note": "Its own record has doubts.", "ωB97M-V": 26.6, "PW6B95-D3(BJ)": 25.8, "PBE0-D3(BJ)": 21.1, "r²SCAN-D4": 18.9}, {"member": "MoO2Cl2 + Si2H6 → MoO(SiH3O)(SiH3)Cl2", "note": "Its own record has doubts.", "ωB97M-V": -70.7, "PW6B95-D3(BJ)": -62.5, "PBE0-D3(BJ)": -54.5, "r²SCAN-D4": -41.6}, {"member": "MoO2Cl2 + SiCl(CH3)3 → MoO(Si(CH3)3(O))Cl3", "note": "Its own record has doubts.", "ωB97M-V": -24.8, "PW6B95-D3(BJ)": -33.9, "PBE0-D3(BJ)": -31.2, "r²SCAN-D4": -35.0}, {"member": "MoO2Cl2 + SiH2Cl2 → MoO(SiH2ClO)Cl3", "note": "Its own record has doubts.", "ωB97M-V": -14.1, "PW6B95-D3(BJ)": -24.2, "PBE0-D3(BJ)": -19.8, "r²SCAN-D4": -26.2}, {"member": "MoO2Cl2 + SiH3N(CH3)2 → MoO(N(CH3)2)(SiH3O)Cl2", "note": "Its own record has doubts.", "ωB97M-V": -75.3, "PW6B95-D3(BJ)": -81.2, "PBE0-D3(BJ)": -81.2, "r²SCAN-D4": -85.8}, {"member": "MoO2Cl2 + SiH4 → MoH(O)(SiH3O)Cl2", "note": "Its own record has doubts.", "ωB97M-V": -40.7, "PW6B95-D3(BJ)": -35.0, "PBE0-D3(BJ)": -35.9, "r²SCAN-D4": -28.4}, {"member": "MoO2Cl2 + SiH4 → MoO(SiH3)(OH)Cl2", "note": "Its own record has doubts.", "ωB97M-V": 32.6, "PW6B95-D3(BJ)": 36.6, "PBE0-D3(BJ)": 31.7, "r²SCAN-D4": 55.3}], "agreement": {"margin": 4.0, "all methods": {"on_each_member's_sign": {"agree": 14, "disagree": 2, "too_close_to_tell": 3}, "on_each_pair's_order": {"agree": 147, "disagree": 10, "too_close_to_tell": 14}}, "PW6B95-D3(BJ) against ωB97M-V": {"on_each_member's_sign": {"agree": 15, "disagree": 0, "too_close_to_tell": 4}, "on_each_pair's_order": {"agree": 155, "disagree": 2, "too_close_to_tell": 14}, "mean_difference": -2.23, "mean_absolute_difference_as_percent_of_the_mean_size": 17.0, "mean_absolute_difference_in_changes_between_members_as_percent_of_their_mean_size": 16.4}, "PBE0-D3(BJ) against ωB97M-V": {"on_each_member's_sign": {"agree": 14, "disagree": 2, "too_close_to_tell": 3}, "on_each_pair's_order": {"agree": 157, "disagree": 3, "too_close_to_tell": 11}, "mean_difference": -3.56, "mean_absolute_difference_as_percent_of_the_mean_size": 19.5, "mean_absolute_difference_in_changes_between_members_as_percent_of_their_mean_size": 17.1}, "r²SCAN-D4 against ωB97M-V": {"on_each_member's_sign": {"agree": 14, "disagree": 1, "too_close_to_tell": 4}, "on_each_pair's_order": {"agree": 153, "disagree": 6, "too_close_to_tell": 12}, "mean_difference": -4.08, "mean_absolute_difference_as_percent_of_the_mean_size": 41.5, "mean_absolute_difference_in_changes_between_members_as_percent_of_their_mean_size": 32.4}}}, {"quantity": "the enthalpy of the fastest path's highest saddle over the free reactants at 298 K, in kJ/mol", "methods_and_checks": ["Single points in def2-TZVPD in PySCF, on ωB97X-D3(BJ) structures (or in a few cases ωB97X-V's) that the learned potential OrbMol-v2 proposed, with harmonic thermal terms. Each is one reaction of free molecules in the gas, which was listed by rule, and the pair may react faster in another way. Against measurements on small molecules, ωB97M-V missed three of our five marks. Its reaction enthalpies are off by 7 kJ/mol on average (8%) in 27 cases with no transition metal, which passed, and by 20 (24%) in 14 with one, which missed. Its 16 rates of abstraction are off threefold on average, which passed. Its 12 other rates are off twentyfold, and their changes between like cases by 106%, which missed. The worst are its only two of transition metals: Ti(NMe2)4 with NH3 is ten million times too slow, for no known reason, and Fe(CO)4 with H2, which changes spin, 20,000 times too fast. Its 20 activation energies are off by 7 kJ/mol (42%), which missed. In that order CCSD(T), which lacks that Ti case, is off by 6%, 16%, elevenfold, eightfold and 21%. Four more cases have no calculated rate. Nearly all the rates are of silanes and germanes, and none is of Mo, W, Ru, Rh or Ir, nor of an exchange between centres, a silylation, an addition to an oxo or a transfer of O."], "members": [{"member": "MoO2Cl2 + BCl3 → MoO(BCl2O)Cl3", "note": "Its own record has doubts.", "ωB97M-V": 6.3, "PW6B95-D3(BJ)": -2.1, "PBE0-D3(BJ)": -4.5, "r²SCAN-D4": -5.8}, {"member": "MoO2Cl2 + BH3 → MoH(O)(BH2O)Cl2", "note": "Its own record has doubts.", "ωB97M-V": -57.4, "PW6B95-D3(BJ)": -59.1, "PBE0-D3(BJ)": -62.4, "r²SCAN-D4": -57.1}, {"member": "MoO2Cl2 + CH3OH → MoO(CH3O)(OH)Cl2", "note": "Its own record has doubts.", "ωB97M-V": 66.1, "PW6B95-D3(BJ)": 62.3, "PBE0-D3(BJ)": 56.2, "r²SCAN-D4": 43.4}, {"member": "MoO2Cl2 + H2 → MoH(O)(OH)Cl2", "note": "Its own record has doubts.", "ωB97M-V": 175.8, "PW6B95-D3(BJ)": 175.8, "PBE0-D3(BJ)": 162.3, "r²SCAN-D4": 166.7}, {"member": "MoO2Cl2 + H2O → MoO(OH)2Cl2", "note": "Its own record has doubts.", "ωB97M-V": 75.7, "PW6B95-D3(BJ)": 73.9, "PBE0-D3(BJ)": 66.7, "r²SCAN-D4": 54.5}, {"member": "MoO2Cl2 + H2S → MoO(OH)(SH)Cl2", "note": "Its own record has doubts.", "ωB97M-V": 92.5, "PW6B95-D3(BJ)": 82.0, "PBE0-D3(BJ)": 69.9, "r²SCAN-D4": 65.6}, {"member": "MoO2Cl2 + HBr → MoO(OH)BrCl2", "note": "Its own record has doubts.", "ωB97M-V": 60.2, "PW6B95-D3(BJ)": 54.2, "PBE0-D3(BJ)": 44.8, "r²SCAN-D4": 39.8}, {"member": "MoO2Cl2 + HCOOH → MoO(HCOO)(OH)Cl2", "note": "Its own record has doubts.", "ωB97M-V": 10.8, "PW6B95-D3(BJ)": 9.5, "PBE0-D3(BJ)": 5.7, "r²SCAN-D4": -5.8}, {"member": "MoO2Cl2 + HCl → MoO(OH)Cl3", "note": "Its own record has doubts.", "ωB97M-V": 64.3, "PW6B95-D3(BJ)": 60.0, "PBE0-D3(BJ)": 51.2, "r²SCAN-D4": 44.5}, {"member": "MoO2Cl2 + HF → MoO(OH)Cl2F", "note": "Its own record has doubts.", "ωB97M-V": 56.4, "PW6B95-D3(BJ)": 56.5, "PBE0-D3(BJ)": 53.2, "r²SCAN-D4": 38.2}, {"member": "MoO2Cl2 + HI → MoO(OH)Cl2I", "note": "Its own record has doubts.", "ωB97M-V": 68.6, "PW6B95-D3(BJ)": 59.2, "PBE0-D3(BJ)": 49.1, "r²SCAN-D4": 46.4}, {"member": "MoO2Cl2 + N2H4 → MoO(NH2NH)(OH)Cl2", "note": "Its own record has doubts.", "ωB97M-V": 62.4, "PW6B95-D3(BJ)": 56.9, "PBE0-D3(BJ)": 49.1, "r²SCAN-D4": 39.7}, {"member": "MoO2Cl2 + NH3 → MoO(NH2)(OH)Cl2", "note": "Its own record has doubts.", "ωB97M-V": 98.2, "PW6B95-D3(BJ)": 96.7, "PBE0-D3(BJ)": 85.9, "r²SCAN-D4": 81.1}, {"member": "MoO2Cl2 + Si2H6 → MoO(SiH3O)(SiH3)Cl2", "note": "Its own record has doubts.", "ωB97M-V": 124.9, "PW6B95-D3(BJ)": 112.8, "PBE0-D3(BJ)": 117.0, "r²SCAN-D4": 126.0}, {"member": "MoO2Cl2 + SiCl(CH3)3 → MoO(Si(CH3)3(O))Cl3", "note": "Its own record has doubts.", "ωB97M-V": 85.9, "PW6B95-D3(BJ)": 78.2, "PBE0-D3(BJ)": 81.5, "r²SCAN-D4": 79.2}, {"member": "MoO2Cl2 + SiH2Cl2 → MoO(SiH2ClO)Cl3", "note": "Its own record has doubts.", "ωB97M-V": 75.6, "PW6B95-D3(BJ)": 63.7, "PBE0-D3(BJ)": 65.5, "r²SCAN-D4": 63.4}, {"member": "MoO2Cl2 + SiH3N(CH3)2 → MoO(N(CH3)2)(SiH3O)Cl2", "note": "Its own record has doubts.", "ωB97M-V": 12.0, "PW6B95-D3(BJ)": 5.7, "PBE0-D3(BJ)": 6.1, "r²SCAN-D4": 3.3}, {"member": "MoO2Cl2 + SiH4 → MoH(O)(SiH3O)Cl2", "note": "Its own record has doubts.", "ωB97M-V": 87.3, "PW6B95-D3(BJ)": 78.1, "PBE0-D3(BJ)": 75.3, "r²SCAN-D4": 78.2}, {"member": "MoO2Cl2 + SiH4 → MoO(SiH3)(OH)Cl2", "note": "Its own record has doubts.", "ωB97M-V": 176.0, "PW6B95-D3(BJ)": 168.5, "PBE0-D3(BJ)": 156.6, "r²SCAN-D4": 166.4}], "agreement": {"margin": 4.0, "all methods": {"on_each_member's_sign": {"agree": 16, "disagree": 2, "too_close_to_tell": 1}, "on_each_pair's_order": {"agree": 145, "disagree": 5, "too_close_to_tell": 21}}, "PW6B95-D3(BJ) against ωB97M-V": {"on_each_member's_sign": {"agree": 18, "disagree": 0, "too_close_to_tell": 1}, "on_each_pair's_order": {"agree": 152, "disagree": 0, "too_close_to_tell": 19}, "mean_difference": -5.73, "mean_absolute_difference_as_percent_of_the_mean_size": 7.5, "mean_absolute_difference_in_changes_between_members_as_percent_of_their_mean_size": 7.7}, "PBE0-D3(BJ) against ωB97M-V": {"on_each_member's_sign": {"agree": 18, "disagree": 1}, "on_each_pair's_order": {"agree": 152, "disagree": 4, "too_close_to_tell": 15}, "mean_difference": -11.2, "mean_absolute_difference_as_percent_of_the_mean_size": 14.6, "mean_absolute_difference_in_changes_between_members_as_percent_of_their_mean_size": 10.4}, "r²SCAN-D4 against ωB97M-V": {"on_each_member's_sign": {"agree": 16, "disagree": 2, "too_close_to_tell": 1}, "on_each_pair's_order": {"agree": 152, "disagree": 2, "too_close_to_tell": 17}, "mean_difference": -14.4, "mean_absolute_difference_as_percent_of_the_mean_size": 19.0, "mean_absolute_difference_in_changes_between_members_as_percent_of_their_mean_size": 15.2}}}]}